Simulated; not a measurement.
{"series": "Adsorption of compounds of Co on Ir(111), with a quarter layer of O in fcc hollows (2×2)", "what_changes": "the ligands", "about": "These values are gathered from the members' own records, and the series may have further members that aren't given here. A pair of members is compared in the methods that have both. The methods disagree on it if two put it in opposite orders, each by more than any stated margin, and it's otherwise too close to tell if one is within that margin. Signs are counted likewise. A percentage is null where the mean size is within the margin. Agreement between methods doesn't show that they're right.", "quantities": [{"quantity": "adsorption energy, in eV", "methods_and_checks": ["Plane-wave PAW DFT, with one adsorbate in a periodic slab's cell. A learned potential proposed the poses, r²SCAN+rVV10 relaxed the best, and the other functionals took its lowest structure, which they relaxed again on metals and left as it was elsewhere, so another form may be lower in them. Each value is for the lowest structure found in which the adsorbate stays whole, counted from the clean slab and the free adsorbate, and is negative for binding. A member that reacted in every start, or in effect in its lowest structure, is missing. Reactions weren't searched for and no barrier was calculated, so a member with no remark on a lower product may be only metastable too. Members can also differ in their cell, as each one's coverage shows, and unlike surfaces in their slab's thickness and in how fully they're ended."], "members": [{"member": "Co(CO)3(NO)", "note": "1.0 per nm²; N bonded to the surface's Ir at 1.95 Å, with 1 Co–N bond much stretched; the search also met a lower product of a reaction, at -3.16 eV in r²SCAN+rVV10; its class is unchecked against measurements; its own record has a doubt", "r²SCAN+rVV10": -2.21, "rev-vdW-DF2": -1.7}, {"member": "CoCp(CO)2", "note": "1.0 per nm²; C bonded to the surface's Ir at 1.95 Å, with 2 Ir–O bonds of the slab opened; the search also met a lower product of a reaction, at -3.46 eV in r²SCAN+rVV10; its class is unchecked against measurements", "r²SCAN+rVV10": -2.57, "rev-vdW-DF2": -2.17, "vdW-DF2": -0.87}, {"member": "CoCp2", "note": "1.0 per nm²; C partly bonded to the surface's Ir at 2.65 Å; its class is unchecked against measurements", "r²SCAN+rVV10": -1.88, "rev-vdW-DF2": -1.83, "vdW-DF2": -1.39}], "agreement": {"margin": 0.05, "all methods": {"on_each_member's_sign": {"agree": 3, "disagree": 0}, "on_each_pair's_order": {"agree": 1, "disagree": 2}}, "rev-vdW-DF2 against r²SCAN+rVV10": {"on_each_member's_sign": {"agree": 3, "disagree": 0}, "on_each_pair's_order": {"agree": 2, "disagree": 1}, "mean_difference": 0.32, "mean_absolute_difference_as_percent_of_the_mean_size": 14.4, "mean_absolute_difference_in_changes_between_members_as_percent_of_their_mean_size": 66.7}, "vdW-DF2 against r²SCAN+rVV10": {"on_each_member's_sign": {"agree": 2, "disagree": 0}, "on_each_pair's_order": {"agree": 0, "disagree": 1}, "mean_difference": 1.09, "mean_absolute_difference_as_percent_of_the_mean_size": 49.2, "mean_absolute_difference_in_changes_between_members_as_percent_of_their_mean_size": 175.4}}}]}